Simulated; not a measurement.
{"series": "Selective deposition: Mo(NMe₂)₄ [tetrakis(dimethylamido)molybdenum] on a layer of SiMe₃(NMe₂) [(dimethylamino)trimethylsilane] on each surface", "what_changes": "the surface", "about": "These values are gathered from the members' own records, and the series may have further members that aren't given here. A pair of members is compared in the methods that have both. The methods disagree on it if two put it in opposite orders, each by more than any stated margin, and it's otherwise too close to tell if one is within that margin. Signs are counted likewise. A percentage is null where the mean size is within the margin. Agreement between methods doesn't show that they're right.", "quantities": [{"quantity": "the whole precursor's adsorption energy on the full layer, in eV", "methods_and_checks": ["Plane-wave PAW DFT on slabs in the DFT code. Learned potentials proposed the structures, r²SCAN+rVV10 converged them, and any other method is a single point on those. Energies have no zero-point terms. Each member has the fastest of its searched reactions, by transition-state theory at 250 °C and 10 Pa, so the sort can change along the series. A product can fall back until its by-product leaves, or until a further step uses it up, which is assumed to take a second. An H atom that splits off an arriving molecule on a metal is assumed not to return. The layer is one packing in a small periodic cell, on an ideal slab, and a missing molecule repeats in every cell. A real layer has a range of gaps, and boundaries and dirt, and can spread aside to make room. A co-reactant can also change it, as by hydrolysing a silane's remaining ligands. So these numbers don't say whether a real film grows. No barrier in a layer has been checked against a measurement. Forty cases on layers were searched again, from another seed and with twice the effort. In r²SCAN+rVV10, 76 bound states moved by 0.06 eV on average (5% of the binding), and three were lower by 0.2 to 0.9 eV. 126 reactions' tops moved by 0.15 eV (13% of their mean distance from the gas's level): 12 were lower by 0.2 to 1.3 eV, and 14 higher by 0.2 to 1.0. So the fastest rate at 250 °C moved over a hundredfold on 17 of 75 faces. Both searches share their potentials and their rules for sites, and can miss the same path. These are calculated steps on ideal slabs, and no forecast of whether or where a film grows, even where the methods agree. A rule that we built on such steps called 22 of 50 published cases of selective deposition rightly (44%), where always saying “no selectivity” gets 25."], "members": [{"member": "bare Mo(110)", "r²SCAN+rVV10": -0.62, "rev-vdW-DF2": -0.54, "optB88-vdW": -0.81}, {"member": "bare W(110)", "r²SCAN+rVV10": -0.59, "rev-vdW-DF2": -0.53, "optB88-vdW": -0.81}]}, {"quantity": "the energy of the fastest reaction's top on the full layer, from the reactants, in eV", "methods_and_checks": ["Plane-wave PAW DFT on slabs in the DFT code. Learned potentials proposed the structures, r²SCAN+rVV10 converged them, and any other method is a single point on those. Energies have no zero-point terms. Each member has the fastest of its searched reactions, by transition-state theory at 250 °C and 10 Pa, so the sort can change along the series. A product can fall back until its by-product leaves, or until a further step uses it up, which is assumed to take a second. An H atom that splits off an arriving molecule on a metal is assumed not to return. The layer is one packing in a small periodic cell, on an ideal slab, and a missing molecule repeats in every cell. A real layer has a range of gaps, and boundaries and dirt, and can spread aside to make room. A co-reactant can also change it, as by hydrolysing a silane's remaining ligands. So these numbers don't say whether a real film grows. No barrier in a layer has been checked against a measurement. Forty cases on layers were searched again, from another seed and with twice the effort. In r²SCAN+rVV10, 76 bound states moved by 0.06 eV on average (5% of the binding), and three were lower by 0.2 to 0.9 eV. 126 reactions' tops moved by 0.15 eV (13% of their mean distance from the gas's level): 12 were lower by 0.2 to 1.3 eV, and 14 higher by 0.2 to 1.0. So the fastest rate at 250 °C moved over a hundredfold on 17 of 75 faces. Both searches share their potentials and their rules for sites, and can miss the same path. These are calculated steps on ideal slabs, and no forecast of whether or where a film grows, even where the methods agree. A rule that we built on such steps called 22 of 50 published cases of selective deposition rightly (44%), where always saying “no selectivity” gets 25."], "members": [{"member": "bare Mo(110)", "note": "Mo(NMe₂)₄ → C₈H₂₃MoN₄* + H*, by C–H scission.", "r²SCAN+rVV10": 0.65, "rev-vdW-DF2": 0.83, "optB88-vdW": 0.63}, {"member": "bare W(110)", "note": "Mo(NMe₂)₄ → C₈H₂₃MoN₄* + H*, by C–H scission. Its product has a MoC₈H₂₃N₄ with no bond to the face or the layer. Whether that would stay wasn't calculated.", "r²SCAN+rVV10": 0.81, "rev-vdW-DF2": 1.03, "optB88-vdW": 0.81}]}, {"quantity": "the whole precursor's adsorption energy on the layer with one molecule missing, in eV", "methods_and_checks": ["Plane-wave PAW DFT on slabs in the DFT code. Learned potentials proposed the structures, r²SCAN+rVV10 converged them, and any other method is a single point on those. Energies have no zero-point terms. Each member has the fastest of its searched reactions, by transition-state theory at 250 °C and 10 Pa, so the sort can change along the series. A product can fall back until its by-product leaves, or until a further step uses it up, which is assumed to take a second. An H atom that splits off an arriving molecule on a metal is assumed not to return. The layer is one packing in a small periodic cell, on an ideal slab, and a missing molecule repeats in every cell. A real layer has a range of gaps, and boundaries and dirt, and can spread aside to make room. A co-reactant can also change it, as by hydrolysing a silane's remaining ligands. So these numbers don't say whether a real film grows. No barrier in a layer has been checked against a measurement. Forty cases on layers were searched again, from another seed and with twice the effort. In r²SCAN+rVV10, 76 bound states moved by 0.06 eV on average (5% of the binding), and three were lower by 0.2 to 0.9 eV. 126 reactions' tops moved by 0.15 eV (13% of their mean distance from the gas's level): 12 were lower by 0.2 to 1.3 eV, and 14 higher by 0.2 to 1.0. So the fastest rate at 250 °C moved over a hundredfold on 17 of 75 faces. Both searches share their potentials and their rules for sites, and can miss the same path. These are calculated steps on ideal slabs, and no forecast of whether or where a film grows, even where the methods agree. A rule that we built on such steps called 22 of 50 published cases of selective deposition rightly (44%), where always saying “no selectivity” gets 25."], "members": [{"member": "bare Mo(110)", "r²SCAN+rVV10": -3.1, "rev-vdW-DF2": -2.7, "optB88-vdW": -2.81}, {"member": "bare W(110)", "r²SCAN+rVV10": -3.04, "rev-vdW-DF2": -2.59, "optB88-vdW": -2.7}]}, {"quantity": "the energy of the fastest reaction's top on the layer with one molecule missing, from the reactants, in eV", "methods_and_checks": ["Plane-wave PAW DFT on slabs in the DFT code. Learned potentials proposed the structures, r²SCAN+rVV10 converged them, and any other method is a single point on those. Energies have no zero-point terms. Each member has the fastest of its searched reactions, by transition-state theory at 250 °C and 10 Pa, so the sort can change along the series. A product can fall back until its by-product leaves, or until a further step uses it up, which is assumed to take a second. An H atom that splits off an arriving molecule on a metal is assumed not to return. The layer is one packing in a small periodic cell, on an ideal slab, and a missing molecule repeats in every cell. A real layer has a range of gaps, and boundaries and dirt, and can spread aside to make room. A co-reactant can also change it, as by hydrolysing a silane's remaining ligands. So these numbers don't say whether a real film grows. No barrier in a layer has been checked against a measurement. Forty cases on layers were searched again, from another seed and with twice the effort. In r²SCAN+rVV10, 76 bound states moved by 0.06 eV on average (5% of the binding), and three were lower by 0.2 to 0.9 eV. 126 reactions' tops moved by 0.15 eV (13% of their mean distance from the gas's level): 12 were lower by 0.2 to 1.3 eV, and 14 higher by 0.2 to 1.0. So the fastest rate at 250 °C moved over a hundredfold on 17 of 75 faces. Both searches share their potentials and their rules for sites, and can miss the same path. These are calculated steps on ideal slabs, and no forecast of whether or where a film grows, even where the methods agree. A rule that we built on such steps called 22 of 50 published cases of selective deposition rightly (44%), where always saying “no selectivity” gets 25."], "members": [{"member": "bare Mo(110)", "note": "Mo(NMe₂)₄ → Mo(NMe₂)₃* + NMe₂*.", "r²SCAN+rVV10": -2.97, "rev-vdW-DF2": -2.6, "optB88-vdW": -2.71}, {"member": "bare W(110)", "note": "Mo(NMe₂)₄ → Mo(NMe₂)₃* + NMe₂*.", "r²SCAN+rVV10": -2.51, "rev-vdW-DF2": -1.95, "optB88-vdW": -1.96}]}]}